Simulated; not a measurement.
{"reaction": "Ir(acac)(CO)2 + Si2H6 → Ir(SiH3)(CO)2 + SiH3OC(CH3)(CHC(CH3)(O))", "what": "Silylation in the gas: acac on Ir changes places with SiH3 on the Si of Si2H6.", "abbreviations": {"acac": "acetylacetonate, C5H7O2"}, "about": "One reaction of two uncharged molecules in the gas. The first is a precursor for atomic layer or chemical vapour deposition, a fragment of one or the product of its earlier exchanges, and the other a co-reactant, etchant, by-product or radical that it may meet. Such reactions run where doses overlap, and are only analogues of those on a surface. The reaction was listed by rule, so the same pair may react faster in another way, and its molecules may never have been made. Each is taken as a monomer, though some, such as BH3 and many of Al's, dimerise. Formulas show which atoms are joined, and no multiple bonds.", "method": {"program": "PySCF 2.15.1, in Gaussian basis sets with density fitting. Elements beyond Kr have scalar-relativistic core potentials, and lighter ones no relativity.", "search": "The learned potential OrbMol-v2 searched each molecule's shapes, conformers and spins. It sought the path from random guesses with the bonds half made, and by drawing the free molecules together, and followed each saddle down on both sides. Isomers of one complex are taken to interconvert freely.", "structures": "The lowest few forms of each molecule and the lowest path's saddles were relaxed in ωB97X-D3(BJ), in def2-TZVP with def2-SVP on C and H. So were that path's intermediates, and the reactants' complex and the deepest one where the potential binds them by over 34 kJ/mol, in one whole spin. That functional also gave the harmonic vibrations (by finite differences), the dipoles, the Mayer bond orders and the Hirshfeld charges, whose free atoms are spherical, spin-restricted Hartree–Fock ones.", "energies": "Single points on those structures in def2-TZVPD, with no counterpoise correction. ωB97M-V is the main method, and each molecule has the spin that is lowest in it. Open shells are unrestricted, and so is a singlet saddle, pair's complex or molecule with a partly filled d shell, where ωB97X-D3(BJ) finds that lower. Those states were tested for stability only in that functional, from which the others start. The d⁰ molecules of Cr, Ru and Os were tested too, unless a doubt says otherwise, but are taken as open shells only where all four functionals prefer that by 8 kJ/mol or more, since exact exchange favours it. Other singlet molecules are restricted and untested. r²SCAN has no exact exchange, and usually puts barriers too low. Spin–orbit coupling is left out, but for the levels of free O, OH and halogen atoms, which are from separate first-order PBE0 runs in our DFT code.", "thermal_terms": "Ideal gases at 1 bar, of rigid rotors with unscaled harmonic vibrations, each in one conformer. The entropy of modes under about 100 cm⁻¹ is damped by Grimme's formula. All the methods share these terms."}, "known_errors": ["Against measurements on small molecules, ωB97M-V missed three of our five marks. Its reaction enthalpies are off by 7 kJ/mol on average (8%) in 27 cases with no transition metal, which passed, and by 20 (24%) in 14 with one, which missed. Its 16 rates of abstraction are off threefold on average, which passed. Its 12 other rates are off twentyfold, and their changes between like cases by 106%, which missed. The worst are its only two of transition metals: Ti(NMe2)4 with NH3 is ten million times too slow, for no known reason, and Fe(CO)4 with H2, which changes spin, 20,000 times too fast. Its 20 activation energies are off by 7 kJ/mol (42%), which missed. In that order CCSD(T), which lacks that Ti case, is off by 6%, 16%, elevenfold, eightfold and 21%. Four more cases have no calculated rate. Nearly all the rates are of silanes and germanes, and none is of Mo, W, Ru, Rh or Ir, nor of an exchange between centres, a silylation, an addition to an oxo or a transfer of O.", "In 47 random cases with a rate, most of them small, a separate search from other random starts gave one over ten times higher in 1 (2%), by 300,000 times, and over ten times lower in 2.", "DFT refines only the potential's lowest saddle for a stage, unless that fails. "], "molecules": {"Ir(acac)(CO)2": {"spin": "singlet", "reacting_bonds": ["Ir–O 2.04 Å, order 0.47; summed over that group's 2 donor atoms, 0.94"], "charges_e": ["Ir +0.09"], "dipole_D": 4.24, "symmetry_number": 2}, "Si2H6": {"spin": "singlet", "reacting_bonds": ["Si–Si 2.33 Å, order 0.95"], "charges_e": ["Si +0.20"], "dipole_D": 0.0, "symmetry_number": 6}, "Ir(SiH3)(CO)2": {"spin": "singlet", "reacting_bonds": ["Ir–Si 2.30 Å, order 1.12"], "charges_e": ["Ir -0.03"], "dipole_D": 1.93, "symmetry_number": 1}, "SiH3OC(CH3)(CHC(CH3)(O))": {"spin": "singlet", "reacting_bonds": ["Si–O 1.70 Å, order 0.90; summed over that group's 2 donor atoms, 1.13"], "charges_e": ["Si +0.35"], "dipole_D": 3.84, "symmetry_number": 1}}, "reaction_enthalpy_at_298_K_kJ_mol": {"ωB97M-V": 84.8, "PW6B95-D3(BJ)": 83.1, "PBE0-D3(BJ)": 97.2, "r²SCAN-D4": 102.2, "range": "19.1 kJ/mol, 21% of their mean size", "signs": "agree"}, "of_which_zero_point_kJ_mol": 1.5, "reaction_entropy_at_298_K_J_mol_K": 42.5, "ωB97M-V_reaction_free_energy_at_1_bar_kJ_mol": {"100 °C": 69.2, "200 °C": 65.4, "300 °C": 61.7, "400 °C": 58.1}, "paths": [{"whole_spin": "singlet", "tries": 240, "path": "None was found, which doesn't show that the reaction is slow.", "lowest_complexes_found": [{"what": "an intermediate that of the reacting bonds has only the old Ir–O and the new Ir–Si", "enthalpy_over_the_free_reactants_at_298_K_kJ_mol": {"ωB97M-V": -80.2, "PW6B95-D3(BJ)": -56.2, "PBE0-D3(BJ)": -61.7, "r²SCAN-D4": -60.2, "range": "24.0 kJ/mol, 37% of their mean size", "signs": "agree"}, "entropy_at_298_K_J_mol_K": -153.0, "parting": ["Ir–O 2.07 Å, order 0.44; summed over that group's 2 donor atoms, 0.75", "Si–Si 3.14 Å, order 0.13"], "forming": ["Ir–Si 2.40 Å, order 0.82", "Si–O 3.04 Å, order 0.00; summed over that group's 2 donor atoms, 0.04"], "other_bonds_between_the_two": ["Ir–Si 2.36 Å, order 0.88"], "charge_on_the_first_reactants_atoms_e": 0.17}]}], "run_times": ["search over shapes, conformers and spins, with the learned potential OrbMol-v2, 4 runs (8 to 19 atoms): 16 to 107 s each on 4 vCPUs (AMD EPYC, Intel Xeon).", "ωB97X-D3(BJ) relaxations and vibrations, and single points in four functionals, in PySCF (19 atoms): 1,615 s on 16 vCPUs (AMD EPYC).", "ωB97X-D3(BJ) relaxations and vibrations, and single points in four functionals, in PySCF (8 atoms): 60 s on 4 vCPUs (AMD EPYC).", "ωB97X-D3(BJ) relaxations and vibrations, and single points in four functionals, in PySCF, 2 runs (9 to 18 atoms): 778 to 952 s each on 8 vCPUs (AMD EPYC).", "search for a reaction's path, with the learned potential OrbMol-v2, 2 runs (27 atoms): 1,390 to 1,600 s each on 16 vCPUs (AMD EPYC, Intel Xeon).", "ωB97X-D3(BJ) relaxation of a complex, its vibrations, and single points in four functionals, in PySCF (27 atoms): 5,088 s on 16 vCPUs (AMD EPYC)."]}